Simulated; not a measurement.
{"property": "local vibrational modes of a defect", "host": "Hf₀.₅Zr₀.₅O₂ in hafnia's polar orthorhombic form, with Hf and Zr in alternate (001) planes", "formula": "HfZrO4", "defect": "Ga on a site of Hf paired with an interstitial H", "symbol": "Ga_Hf–H_i", "charge": "0", "space_group_of_the_host": "Pc", "series": ["Local modes of an interstitial H paired with another defect, in Hf₀.₅Zr₀.₅O₂ in hafnia's polar orthorhombic form, with Hf and Zr in alternate (001) planes", "Local modes of Ga_Hf–H_i in Hf₀.₅Zr₀.₅O₂ in hafnia's polar orthorhombic form, with Hf and Zr in alternate (001) planes, by charge", "Local modes of Ga_Hf–H_i(0) across hosts"], "method": "Every value is calculated by DFT, and not measured, in the plane-wave PAW program VASP 6.6.1, and is in the meta-GGA r²SCAN unless it's under another method's name. The cell has 96 sites, on the lattice of r²SCAN in our DFT code, with one mean-value k-point, a cutoff of 500 eV and the PAW files Ga_d_GW, H_GW, Hf_sv_GW, O_GW_new and Zr_sv_GW. Each run began with a rough one in PBEsol. The form and spin that it starts from were the lowest at this charge in HSE06, in a search of many sites, shapes and spins in our DFT code, on an earlier build, in which this charge is stable for some Fermi levels. That leaves out states whose carrier spreads into the host's bands. Such a search misses a lower form in about 4% of cases. r²SCAN relaxed that start, and moved the light atom (H#1) by ±0.02 Å along three axes. The other force constants began as the perfect supercell's in r²SCAN, with guessed springs for new bonds. Those that a local mode needs were then calculated, by further moves along it, until at least 95% of it lay along calculated moves. That analysis is by our own code. To compare methods, the screened hybrid HSE06 and the GGAs PBEsol and RPBE were each set to relax the defect in that cell, and to move it there along the highest of those modes, up to three (only the highest of a degenerate set), allowing for a small change in their shape. All keep that one lattice. Each method's own would change its values. A stretch's anharmonic levels solve Schrödinger's equation on r²SCAN's curve along that mode alone. That leaves out its coupling to bends, rotation and the neighbours' own motion, which matters most for H between two atoms or in a strong hydrogen bond. There is no dispersion term, spin–orbit coupling, temperature or zero-point expansion of the lattice.", "lab_check": "For modes of H, r²SCAN passed a check against 43 measured lines, mostly stretches, in Si, Ge, III–V and II–VI compounds and oxides. Taking the anharmonic fundamental where one is given, it was 3.3% off on average and 12% at worst, and its changes between defects in one host were 15% off, with the right sign in all 61 that were over 3%. Ten of those stretches have only a harmonic value, which was 5% too high on average. With the same anharmonic shifts, HSE06 was about 4% off (mostly too high), PBEsol 6% (mostly too low) and RPBE 3%. Over both H and heavier atoms, 45 isotope shifts were 4.6% off. Most of the measured lines were read in abstracts, reviews and tables, and no mode in a gap of the host's bands was among them.", "known_error": "In 95 defects in oxides, nitrides and other crystals with wide gaps, a cell of about twice this size changed local modes by 0.5% on average and 2.6% at most, but for one that relaxed otherwise. A 2×2×2 k-mesh changed those of about 120 defects by 0.2% on average and 3% at most. Harder PAW files at 950 eV changed 115 defects' modes by 0.5% on average and 7% at most. Moving every atom changed three defects' by at most 0.2%. A mode near a band's edge can count as local in one cell and not in another, and one can be missed if it's weakly localised, above all in a gap, or if it lies mostly on a displaced neighbour. Under 1,000 cm⁻¹ HSE06's values, which come from its forces, are now and then rough. ", "definitions": "A local mode here lies outside the perfect crystal's phonon bands (over 1% above their top, or in a gap and 2.5% clear of them), and has at least 30% of its kinetic energy on the light atoms and their neighbours. The defect's other atoms may have modes of their own, which are given apart, and only where they were calculated and lie over 2% above the bands. The point group is that of the atoms within about 3 Å of the defect, to 0.05 Å. Modes that it makes degenerate are given as one, at their mean, since the cell's shape and its k-points can split them, and can lower the point group too. Wavenumbers are harmonic unless they're called anharmonic, and are for each element's commonest isotope. Whether a mode shows in infrared absorption or Raman scattering isn't calculated. A light atom's force constants and own wavenumbers are with every other atom held, along its three principal axes, and aren't lines of a spectrum. Its quartiles are those of the wavenumbers among which its kinetic energy along that axis is shared once all atoms move. Inside the host's bands these are rough, since they rest mostly on the perfect crystal's force constants, and are no sharp lines. A small v is a vacancy.", "structure_in_r²SCAN": {"shape": "One Ga lies 0.38 Å from a 7-fold site of Hf, with 6 O at 1.96 to 2.08 Å and 1 H at 2.20 Å. One H lies between the sites, with 1 O at 0.98 Å. Those two atoms are 2.20 Å apart.", "point_group": "C1", "atoms_Å": {"H#1": "0.000 0.000 0.000", "O#2": "0.610 -0.733 0.218", "Zr#3": "-1.541 0.726 -1.746", "Hf#4": "-1.216 -2.025 0.924", "Ga#5": "1.768 0.690 1.121", "O#6": "-0.264 1.768 -0.517"}, "largest_force_left_eV/Å": 0.006}, "electrons_in_r²SCAN": {"net_spin_μB": 0, "least_gap_within_one_spin_at_the_k_point_eV": 4.67, "energies_of_other_net_spins_above_it_unrelaxed_eV": {"2 μB": 4.68}}, "top_of_the_host's_phonon_bands_in_r²SCAN": "784 cm⁻¹, from the force constants of a perfect cell of 144 sites. Those lack the long-range field of the longest longitudinal optical waves, which may lie higher, or in a gap. Without that field a gap among the optical bands can also close, and a mode in it then isn't listed.", "local_modes": [{"r²SCAN_wavenumber_cm⁻¹": 3462, "degeneracy": 1, "lies": "342% above the host's phonon bands", "motion": "It mainly stretches O#2–H#1.", "shares_of_its_kinetic_energy": {"H#1": 0.94, "O#2": 0.06}, "moves_for_a_longest_of_1": {"H#1": "-0.65 0.72 -0.26", "O#2": "0.04 -0.05 0.01"}, "changes_of_bonds_with_those_moves": {"H#1–O#2": 1.06, "H#1–Zr#3": -0.81, "H#1–Hf#4": 0.35}, "isotopes_in_r²SCAN": [{"change": "D in place of H at H#1", "wavenumber_cm⁻¹": 2518, "shift_cm⁻¹": -944.4, "ratio_of_H's_to_D's": 1.375}, {"change": "¹⁸O in place of ¹⁶O at O#2", "wavenumber_cm⁻¹": 3452, "shift_cm⁻¹": -10.8}], "anharmonic_in_r²SCAN": {"fundamental_cm⁻¹": 3244, "change_from_the_harmonic_%": -6.3, "first_overtone_cm⁻¹": 6255, "fundamental_with_D_cm⁻¹": 2404, "ratio_of_H's_to_D's": 1.349, "change_in_O#2–H#1_in_Å_and_energy_in_eV": ["-0.258 2.909", "-0.129 0.489", "0.000 0.000", "0.129 0.254", "0.258 0.752", "0.386 1.264", "0.515 1.703"], "notes": ["Of the terms that are left out, the neighbours' giving way to its mean pull would by itself lower it by roughly 3%."]}, "by_method_cm⁻¹": {"r²SCAN": 3462, "HSE06": 3562, "PBEsol": 3219, "RPBE": 3334}, "methods'_range_as_%_of_their_mean": 10.1}, {"r²SCAN_wavenumber_cm⁻¹": 1102, "degeneracy": 1, "lies": "41% above the host's phonon bands", "motion": "H#1 moves across its bond to O#2: a bend, or wag.", "shares_of_its_kinetic_energy": {"H#1": 0.95, "O#2": 0.03}, "moves_for_a_longest_of_1": {"H#1": "0.43 0.59 0.68"}, "changes_of_bonds_with_those_moves": {"H#1–Zr#3": 0.58, "H#1–Hf#4": 0.44}, "isotopes_in_r²SCAN": [{"change": "D in place of H at H#1", "wavenumber_cm⁻¹": 803, "shift_cm⁻¹": -299.7, "ratio_of_H's_to_D's": 1.373}, {"change": "¹⁸O in place of ¹⁶O at O#2", "wavenumber_cm⁻¹": 1101, "shift_cm⁻¹": -1.6}], "by_method_cm⁻¹": {"r²SCAN": 1102, "HSE06": 1111, "PBEsol": 1108, "RPBE": 1096}, "methods'_range_as_%_of_their_mean": 1.4}], "light_atoms_in_r²SCAN": [{"atom": "H#1", "neighbours_Å": {"O#2": 0.978, "Zr#3": 2.439, "Hf#4": 2.537}, "nearest_N_O_or_F_that_it_faces": "O#6, at 1.86 Å from it and 2.75 Å from O#2, with an angle of 150° at the H", "principal_axes": [{"axis": "-0.65 0.71 -0.26", "force_constant_eV/Å²": 42.0, "own_wavenumber_cm⁻¹": 3364, "quartiles_cm⁻¹": [3460, 3460, 3460]}, {"axis": "0.41 0.62 0.67", "force_constant_eV/Å²": 4.33, "own_wavenumber_cm⁻¹": 1080, "quartiles_cm⁻¹": [1100, 1100, 1100]}, {"axis": "0.64 0.33 -0.70", "force_constant_eV/Å²": 1.38, "own_wavenumber_cm⁻¹": 611, "quartiles_cm⁻¹": [560, 640, 700]}], "harmonic_zero_point_energy_saved_by_D_meV": 89}], "bonds_by_method_Å": {"H#1–O#2": {"r²SCAN": 0.978, "HSE06": 0.973, "PBEsol": 0.999, "RPBE": 0.987}, "H#1···O#6": {"r²SCAN": 1.861, "HSE06": 1.879, "PBEsol": 1.788, "RPBE": 1.813}}, "host_crystal": {"primitive_cell_Å": ["0.0000 5.0511 0.0000", "-0.0077 0.0000 5.0781", "5.2654 0.0000 -0.0080"], "supercell_matrices": {"96 sites": [[0, 0, 2], [1, 2, 0], [-2, 0, 1]]}}, "run_times": ["r²SCAN relaxation, force constants and local modes, in VASP, in the small cell (97 atoms): 4,032 s on 16 vCPUs (AMD EPYC).", "HSE06 relaxation and displacements, in VASP, in the small cell (97 atoms): 7,458 s on 32 vCPUs (Intel Xeon).", "PBEsol relaxation and displacements, in VASP, in the small cell (97 atoms): 1,007 s on 16 vCPUs (AMD EPYC).", "RPBE relaxation and displacements, in VASP, in the small cell (97 atoms): 1,213 s on 16 vCPUs (AMD EPYC).", "r²SCAN single point at another spin, in VASP, in the small cell (97 atoms): 680 s on 16 vCPUs (AMD EPYC)."]}